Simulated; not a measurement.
{"series": "Thermal ALD from Ti(CH3)Cl3 and Si3H8", "what_changes": "the film or its face", "about": "These values are gathered from the members' own records, and the series may have further members that aren't given here. A pair of members is compared in the methods that have both. The methods disagree on it if two put it in opposite orders, each by more than any stated margin, and it's otherwise too close to tell if one is within that margin. Signs are counted likewise. A percentage is null where the mean size is within the margin. Agreement between methods doesn't show that they're right.", "quantities": [{"quantity": "the lowest temperature at which the precursor by itself goes on depositing its metal, or a carbide, nitride, oxide or phosphide of it, in K", "methods_and_checks": ["Our own mean-field simulations of thermal ALD on one face of the film, every 25 °C from 50 to 650 °C, with rate constants from plane-wave DFT: rev-vdW-DF2's structures and vibrations, and each functional's single points. Doses are 10 Pa of the precursor for 2 s and 100 Pa of each co-reactant for 10 s. optB88-vdW is close kin to rev-vdW-DF2, and RPBE has no dispersion, which can give a molecule a false barrier to landing. The model has only the film's own surface and buries free carbon only where a quantity says so, so it can miss the decomposition that ends a real window. It assumes that by-products never return, so that an uphill cycle can run, that a dose of Si or B limits itself, and that just one layer of a compound film can react in a cycle, and mixes freely. It also assumes that H and a co-reactant's own species don't crowd the precursor's, though in DFT's layers they do. Many windows rest on that, so a note gives rev-vdW-DF2's value with shared crowding where it differs. Each cycle has its own list of steps, whose choice can change a carbon-bearing precursor's growth hundreds of times, and decide whether there is any. A full layer can jam, since a step's products need their whole size in it, which can give a false lack of growth. Growth can be very sensitive to those sizes: making one residue 7% smaller cut one cycle's a hundredfold, and giving fragments that differ only in H their own sizes, in place of one, moved some onsets by over 200 K, in several functionals alike. Growth counts as the film's where it's near its composition, the precursor doesn't go on depositing with its residues, and no one foreign solid stays favoured, with over one atom a nm² of its foreign elements on the face, through all the doses (in unlimited growth, the precursor's) of the last cycle, or of most of the last ones where they swing. One usually is after some dose, so a real film may be impure. Growth doesn't count as self-limited where a longer dose of the precursor, or of a co-reactant with Al or Zn, was found to raise the deposit steeply, to several layers. All four functionals put every checked deposition from a halide, a carbonyl or RuO4 too far uphill, by about half of its enthalpy's mean size, so a lack of growth, or etching, may be false even where they agree. This model missed our pass mark against published processes (70% of each outcome right, and temperatures within 50 K, better than guessing their median and 75% in order). So did an earlier version, whose cases guided its changes. It ran at its own doses, on flat faces, and is fitted to no case, but wasn't built blind to any. Growth counted, self-limited or not, at any temperature that the paper tried, unless one foreign solid stayed favoured. The figures are rev-vdW-DF2's. Its new cases are too few for a pass. Of 6 processes that grew the metal, it grew it in 3, but all of those are just old cases with one more dose. In 6 that grew an oxide or a nitride, it grew no metal, but nothing else either. For 7 precursors, its temperatures of decomposition were a mean 219 K from the published ones (42% of the absolute temperature; +162 K with its sign), or 120 K (23%; +40 K) if their carbon can become graphite, against 85 K for guessing their median. Many of the published ones are only upper bounds, and one is disputed. On the old cases, which are no test of the changes, it grew the metal in 19 of the 24 that did (RPBE in 4, and rev-vdW-DF2 in 2 if every adsorbate crowds every other), and wrongly in 3 of the 11 that didn't. It was off by 78 K (16%; +58 K) in 18 lowest reported temperatures of growth, against 47 K for guessing, and by 267 K (50%; +255 K) in 8 of decomposition, or 126 K (24%; +37 K) with graphite, against 86 K. Temperatures outside 50 to 650 °C count as those ends, and without graphite 9 of the 15 precursors didn't decompose below 650 °C. Most of the processes that grew the metal burn the ligands of Ru, Rh or Ir, and none confirms the model's growth from a chloride, or of a silicide or an aluminide. The model also missed our pass mark on published processes for Co, Cu, Ni, Pt, W and four nitrides, with no silicide or aluminide among them. They were listed beforehand, but the model was then changed after runs on closely related cycles, and a few weren't calculated. In rev-vdW-DF2 it grew the metal in 13 of 15 that did (7 if every adsorbate crowds every other, and 4 in RPBE), though two of those were only a Cu precursor's own decomposition. The count stayed at 13 until more of nitrogen's steps were added, which made it 14, but that came after these results had been seen, so the gain is no test. It grew the metal in just 2 of 12 more that had been set aside as poorer tests. It grew a conducting nitride in 2 of 10 that did, and only from 450 °C. Of 28 that gave an oxide, another nitride or nothing, it wrongly grew the conductor in 11 (4 with that crowding), and nothing in 14. With O₂ or O₃ as the only co-reactant, all 12 processes of Co, Cu, Ni and W really gave oxides, but it gave the metal in 7. It was off by a mean 122 K (23% of the absolute temperature; +89 K with its sign) in 11 lowest reported temperatures of growth, most of all on the nitrides, against 79 K for guessing their median. In 11 temperatures of decomposition, many only bounds and none on Cu or Ni, it was off by 264 K (51%; +264 K), or 135 K (26%; +84 K) with graphite, against 66 K. Those figures count as 650 °C the 2 that didn't grow below that, and the 7 that didn't decompose (1 with graphite)."], "members": [{"member": "C49-TiSi₂(021)", "note": "No temperature can be given in rev-vdW-DF2, r²SCAN+rVV10, optB88-vdW and RPBE. With shared crowding, 598 K. The precursor's carbon has no sink in the model's main runs, so any that stays shuts the face, and limits the growth by assumption. A lack of deposition by the precursor alone, or a window's upper end, is therefore no sign that it's stable. In the other limit, if its carbon can also become graphite with no barrier, which may be too easy, the precursor alone first goes on depositing at 200 °C in rev-vdW-DF2. Only bare C atoms and chains become graphite, so any other fragments can jam the face, and delay that by over 100 K. In optB88-vdW the equations couldn't be integrated at some temperatures up to 400 °C, which count as giving no growth. Near or below the simulated amounts of CHC*, DFT's layers rebuild the face or react, so their saturation is unsure, and a real face may go on reacting."}, {"member": "C54-TiSi₂(111)", "note": "No temperature can be given in rev-vdW-DF2, r²SCAN+rVV10, optB88-vdW and RPBE. The precursor's carbon has no sink in the model's main runs, so any that stays shuts the face, and limits the growth by assumption. A lack of deposition by the precursor alone, or a window's upper end, is therefore no sign that it's stable. In the other limit, if its carbon can also become graphite with no barrier, which may be too easy, the precursor alone first goes on depositing at 200 °C in rev-vdW-DF2. Only bare C atoms and chains become graphite, so any other fragments can jam the face, and delay that by over 100 K. Near or below the simulated amounts of C*, DFT's layers rebuild the face or react, so their saturation is unsure, and a real face may go on reacting."}, {"member": "C54-TiSi₂(131)", "note": "No temperature can be given in rev-vdW-DF2 and r²SCAN+rVV10. With shared crowding, 523 K. Any metal from the precursor by itself grows at this compound face's rates, though it would soon cover the face, so such growth may be false. The precursor's carbon has no sink in the model's main runs, so any that stays shuts the face, and limits the growth by assumption. A lack of deposition by the precursor alone, or a window's upper end, is therefore no sign that it's stable. In the other limit, if its carbon can also become graphite with no barrier, which may be too easy, the precursor alone first goes on depositing at 275 °C in rev-vdW-DF2. Only bare C atoms and chains become graphite, so any other fragments can jam the face, and delay that by over 100 K. TiCl3 leaves as fast as its vapour pressure in the model allows at 200 to 225 °C in r²SCAN+rVV10; 225 to 250 °C in optB88-vdW. That rate is an upper bound, and the pressure can be several powers of ten off, so any etching, onset or end of growth there is unsure.", "optB88-vdW": 573.0, "RPBE": 598.0}, {"member": "Ti₅Si₃(0001)", "note": "With shared crowding, 548 K. Any metal from the precursor by itself grows at this compound face's rates, though it would soon cover the face, so such growth may be false. The precursor's carbon has no sink in the model's main runs, so any that stays shuts the face, and limits the growth by assumption. A lack of deposition by the precursor alone, or a window's upper end, is therefore no sign that it's stable. In the other limit, if its carbon can also become graphite with no barrier, which may be too easy, the precursor alone first goes on depositing at 425 °C in rev-vdW-DF2. Only bare C atoms and chains become graphite, so any other fragments can jam the face, and delay that by over 100 K. TiCl3 leaves as fast as its vapour pressure in the model allows at 200 °C in r²SCAN+rVV10. That rate is an upper bound, and the pressure can be several powers of ten off, so any etching, onset or end of growth there is unsure. Near or below the simulated amounts of C*, DFT's layers rebuild the face or react, so their saturation is unsure, and a real face may go on reacting.", "rev-vdW-DF2": 798.0, "r²SCAN+rVV10": 773.0, "optB88-vdW": 648.0, "RPBE": 598.0}], "agreement": {"margin": 25.0, "all methods but RPBE": {"on_each_member's_sign": {"agree": 1, "disagree": 0}, "on_each_pair's_order": {"agree": 0, "disagree": 0}}, "all methods": {"on_each_member's_sign": {"agree": 2, "disagree": 0}, "on_each_pair's_order": {"agree": 0, "disagree": 0, "too_close_to_tell": 1}}, "RPBE against optB88-vdW": {"on_each_member's_sign": {"agree": 2, "disagree": 0}, "on_each_pair's_order": {"agree": 0, "disagree": 0, "too_close_to_tell": 1}, "mean_difference": -12.5, "mean_absolute_difference_as_percent_of_the_mean_size": 6.1, "mean_absolute_difference_in_changes_between_members_as_percent_of_their_mean_size": 100.0}}}, {"quantity": "the lowest temperature at which one dose of the precursor by itself leaves a C atom a nm² in broken ligands, in K", "methods_and_checks": ["Our own mean-field simulations of thermal ALD on one face of the film, every 25 °C from 50 to 650 °C, with rate constants from plane-wave DFT: rev-vdW-DF2's structures and vibrations, and each functional's single points. Doses are 10 Pa of the precursor for 2 s and 100 Pa of each co-reactant for 10 s. optB88-vdW is close kin to rev-vdW-DF2, and RPBE has no dispersion, which can give a molecule a false barrier to landing. The model has only the film's own surface and buries free carbon only where a quantity says so, so it can miss the decomposition that ends a real window. It assumes that by-products never return, so that an uphill cycle can run, that a dose of Si or B limits itself, and that just one layer of a compound film can react in a cycle, and mixes freely. It also assumes that H and a co-reactant's own species don't crowd the precursor's, though in DFT's layers they do. Many windows rest on that, so a note gives rev-vdW-DF2's value with shared crowding where it differs. Each cycle has its own list of steps, whose choice can change a carbon-bearing precursor's growth hundreds of times, and decide whether there is any. A full layer can jam, since a step's products need their whole size in it, which can give a false lack of growth. Growth can be very sensitive to those sizes: making one residue 7% smaller cut one cycle's a hundredfold, and giving fragments that differ only in H their own sizes, in place of one, moved some onsets by over 200 K, in several functionals alike. Growth counts as the film's where it's near its composition, the precursor doesn't go on depositing with its residues, and no one foreign solid stays favoured, with over one atom a nm² of its foreign elements on the face, through all the doses (in unlimited growth, the precursor's) of the last cycle, or of most of the last ones where they swing. One usually is after some dose, so a real film may be impure. Growth doesn't count as self-limited where a longer dose of the precursor, or of a co-reactant with Al or Zn, was found to raise the deposit steeply, to several layers. All four functionals put every checked deposition from a halide, a carbonyl or RuO4 too far uphill, by about half of its enthalpy's mean size, so a lack of growth, or etching, may be false even where they agree. This model missed our pass mark against published processes (70% of each outcome right, and temperatures within 50 K, better than guessing their median and 75% in order). So did an earlier version, whose cases guided its changes. It ran at its own doses, on flat faces, and is fitted to no case, but wasn't built blind to any. Growth counted, self-limited or not, at any temperature that the paper tried, unless one foreign solid stayed favoured. The figures are rev-vdW-DF2's. Its new cases are too few for a pass. Of 6 processes that grew the metal, it grew it in 3, but all of those are just old cases with one more dose. In 6 that grew an oxide or a nitride, it grew no metal, but nothing else either. For 7 precursors, its temperatures of decomposition were a mean 219 K from the published ones (42% of the absolute temperature; +162 K with its sign), or 120 K (23%; +40 K) if their carbon can become graphite, against 85 K for guessing their median. Many of the published ones are only upper bounds, and one is disputed. On the old cases, which are no test of the changes, it grew the metal in 19 of the 24 that did (RPBE in 4, and rev-vdW-DF2 in 2 if every adsorbate crowds every other), and wrongly in 3 of the 11 that didn't. It was off by 78 K (16%; +58 K) in 18 lowest reported temperatures of growth, against 47 K for guessing, and by 267 K (50%; +255 K) in 8 of decomposition, or 126 K (24%; +37 K) with graphite, against 86 K. Temperatures outside 50 to 650 °C count as those ends, and without graphite 9 of the 15 precursors didn't decompose below 650 °C. Most of the processes that grew the metal burn the ligands of Ru, Rh or Ir, and none confirms the model's growth from a chloride, or of a silicide or an aluminide. The model also missed our pass mark on published processes for Co, Cu, Ni, Pt, W and four nitrides, with no silicide or aluminide among them. They were listed beforehand, but the model was then changed after runs on closely related cycles, and a few weren't calculated. In rev-vdW-DF2 it grew the metal in 13 of 15 that did (7 if every adsorbate crowds every other, and 4 in RPBE), though two of those were only a Cu precursor's own decomposition. The count stayed at 13 until more of nitrogen's steps were added, which made it 14, but that came after these results had been seen, so the gain is no test. It grew the metal in just 2 of 12 more that had been set aside as poorer tests. It grew a conducting nitride in 2 of 10 that did, and only from 450 °C. Of 28 that gave an oxide, another nitride or nothing, it wrongly grew the conductor in 11 (4 with that crowding), and nothing in 14. With O₂ or O₃ as the only co-reactant, all 12 processes of Co, Cu, Ni and W really gave oxides, but it gave the metal in 7. It was off by a mean 122 K (23% of the absolute temperature; +89 K with its sign) in 11 lowest reported temperatures of growth, most of all on the nitrides, against 79 K for guessing their median. In 11 temperatures of decomposition, many only bounds and none on Cu or Ni, it was off by 264 K (51%; +264 K), or 135 K (26%; +84 K) with graphite, against 66 K. Those figures count as 650 °C the 2 that didn't grow below that, and the 7 that didn't decompose (1 with graphite)."], "members": [{"member": "C49-TiSi₂(021)", "note": "None up to 923 K in RPBE. Perhaps lower in rev-vdW-DF2, r²SCAN+rVV10 and optB88-vdW. With shared crowding, 473 K. The precursor's carbon has no sink in the model's main runs, so any that stays shuts the face, and limits the growth by assumption. A lack of deposition by the precursor alone, or a window's upper end, is therefore no sign that it's stable. In the other limit, if its carbon can also become graphite with no barrier, which may be too easy, the precursor alone first goes on depositing at 200 °C in rev-vdW-DF2. Only bare C atoms and chains become graphite, so any other fragments can jam the face, and delay that by over 100 K. In optB88-vdW the equations couldn't be integrated at some temperatures up to 400 °C, which count as giving no growth. Near or below the simulated amounts of CHC*, DFT's layers rebuild the face or react, so their saturation is unsure, and a real face may go on reacting.", "rev-vdW-DF2": 323.0, "r²SCAN+rVV10": 323.0, "optB88-vdW": 323.0}, {"member": "C54-TiSi₂(111)", "note": "None up to 923 K in RPBE. Perhaps lower in rev-vdW-DF2, r²SCAN+rVV10 and optB88-vdW. The precursor's carbon has no sink in the model's main runs, so any that stays shuts the face, and limits the growth by assumption. A lack of deposition by the precursor alone, or a window's upper end, is therefore no sign that it's stable. In the other limit, if its carbon can also become graphite with no barrier, which may be too easy, the precursor alone first goes on depositing at 200 °C in rev-vdW-DF2. Only bare C atoms and chains become graphite, so any other fragments can jam the face, and delay that by over 100 K. Near or below the simulated amounts of C*, DFT's layers rebuild the face or react, so their saturation is unsure, and a real face may go on reacting.", "rev-vdW-DF2": 323.0, "r²SCAN+rVV10": 323.0, "optB88-vdW": 323.0}, {"member": "C54-TiSi₂(131)", "note": "Perhaps lower in rev-vdW-DF2, r²SCAN+rVV10, optB88-vdW and RPBE. Any metal from the precursor by itself grows at this compound face's rates, though it would soon cover the face, so such growth may be false. The precursor's carbon has no sink in the model's main runs, so any that stays shuts the face, and limits the growth by assumption. A lack of deposition by the precursor alone, or a window's upper end, is therefore no sign that it's stable. In the other limit, if its carbon can also become graphite with no barrier, which may be too easy, the precursor alone first goes on depositing at 275 °C in rev-vdW-DF2. Only bare C atoms and chains become graphite, so any other fragments can jam the face, and delay that by over 100 K. TiCl3 leaves as fast as its vapour pressure in the model allows at 200 to 225 °C in r²SCAN+rVV10; 225 to 250 °C in optB88-vdW. That rate is an upper bound, and the pressure can be several powers of ten off, so any etching, onset or end of growth there is unsure.", "rev-vdW-DF2": 323.0, "r²SCAN+rVV10": 323.0, "optB88-vdW": 323.0, "RPBE": 323.0}, {"member": "Ti₅Si₃(0001)", "note": "Perhaps lower in rev-vdW-DF2, r²SCAN+rVV10, optB88-vdW and RPBE. Any metal from the precursor by itself grows at this compound face's rates, though it would soon cover the face, so such growth may be false. The precursor's carbon has no sink in the model's main runs, so any that stays shuts the face, and limits the growth by assumption. A lack of deposition by the precursor alone, or a window's upper end, is therefore no sign that it's stable. In the other limit, if its carbon can also become graphite with no barrier, which may be too easy, the precursor alone first goes on depositing at 425 °C in rev-vdW-DF2. Only bare C atoms and chains become graphite, so any other fragments can jam the face, and delay that by over 100 K. TiCl3 leaves as fast as its vapour pressure in the model allows at 200 °C in r²SCAN+rVV10. That rate is an upper bound, and the pressure can be several powers of ten off, so any etching, onset or end of growth there is unsure. Near or below the simulated amounts of C*, DFT's layers rebuild the face or react, so their saturation is unsure, and a real face may go on reacting.", "rev-vdW-DF2": 323.0, "r²SCAN+rVV10": 323.0, "optB88-vdW": 323.0, "RPBE": 323.0}], "agreement": {"margin": 25.0, "all methods but RPBE": {"on_each_member's_sign": {"agree": 4, "disagree": 0}, "on_each_pair's_order": {"agree": 0, "disagree": 0, "too_close_to_tell": 6}}, "all methods": {"on_each_member's_sign": {"agree": 4, "disagree": 0}, "on_each_pair's_order": {"agree": 0, "disagree": 0, "too_close_to_tell": 6}}, "r²SCAN+rVV10 against rev-vdW-DF2": {"on_each_member's_sign": {"agree": 4, "disagree": 0}, "on_each_pair's_order": {"agree": 0, "disagree": 0, "too_close_to_tell": 6}, "mean_difference": 0.0, "mean_absolute_difference_as_percent_of_the_mean_size": 0.0, "mean_absolute_difference_in_changes_between_members_as_percent_of_their_mean_size": null}, "optB88-vdW against rev-vdW-DF2": {"on_each_member's_sign": {"agree": 4, "disagree": 0}, "on_each_pair's_order": {"agree": 0, "disagree": 0, "too_close_to_tell": 6}, "mean_difference": 0.0, "mean_absolute_difference_as_percent_of_the_mean_size": 0.0, "mean_absolute_difference_in_changes_between_members_as_percent_of_their_mean_size": null}, "RPBE against rev-vdW-DF2": {"on_each_member's_sign": {"agree": 2, "disagree": 0}, "on_each_pair's_order": {"agree": 0, "disagree": 0, "too_close_to_tell": 1}, "mean_difference": 0.0, "mean_absolute_difference_as_percent_of_the_mean_size": 0.0, "mean_absolute_difference_in_changes_between_members_as_percent_of_their_mean_size": null}}}, {"quantity": "the lowest temperature at which the precursor by itself goes on depositing if its carbon can also become graphite with no barrier, in K", "methods_and_checks": ["Our own mean-field simulations of thermal ALD on one face of the film, every 25 °C from 50 to 650 °C, with rate constants from plane-wave DFT: rev-vdW-DF2's structures and vibrations, and each functional's single points. Doses are 10 Pa of the precursor for 2 s and 100 Pa of each co-reactant for 10 s. optB88-vdW is close kin to rev-vdW-DF2, and RPBE has no dispersion, which can give a molecule a false barrier to landing. The model has only the film's own surface and buries free carbon only where a quantity says so, so it can miss the decomposition that ends a real window. It assumes that by-products never return, so that an uphill cycle can run, that a dose of Si or B limits itself, and that just one layer of a compound film can react in a cycle, and mixes freely. It also assumes that H and a co-reactant's own species don't crowd the precursor's, though in DFT's layers they do. Many windows rest on that, so a note gives rev-vdW-DF2's value with shared crowding where it differs. Each cycle has its own list of steps, whose choice can change a carbon-bearing precursor's growth hundreds of times, and decide whether there is any. A full layer can jam, since a step's products need their whole size in it, which can give a false lack of growth. Growth can be very sensitive to those sizes: making one residue 7% smaller cut one cycle's a hundredfold, and giving fragments that differ only in H their own sizes, in place of one, moved some onsets by over 200 K, in several functionals alike. Growth counts as the film's where it's near its composition, the precursor doesn't go on depositing with its residues, and no one foreign solid stays favoured, with over one atom a nm² of its foreign elements on the face, through all the doses (in unlimited growth, the precursor's) of the last cycle, or of most of the last ones where they swing. One usually is after some dose, so a real film may be impure. Growth doesn't count as self-limited where a longer dose of the precursor, or of a co-reactant with Al or Zn, was found to raise the deposit steeply, to several layers. All four functionals put every checked deposition from a halide, a carbonyl or RuO4 too far uphill, by about half of its enthalpy's mean size, so a lack of growth, or etching, may be false even where they agree. This model missed our pass mark against published processes (70% of each outcome right, and temperatures within 50 K, better than guessing their median and 75% in order). So did an earlier version, whose cases guided its changes. It ran at its own doses, on flat faces, and is fitted to no case, but wasn't built blind to any. Growth counted, self-limited or not, at any temperature that the paper tried, unless one foreign solid stayed favoured. The figures are rev-vdW-DF2's. Its new cases are too few for a pass. Of 6 processes that grew the metal, it grew it in 3, but all of those are just old cases with one more dose. In 6 that grew an oxide or a nitride, it grew no metal, but nothing else either. For 7 precursors, its temperatures of decomposition were a mean 219 K from the published ones (42% of the absolute temperature; +162 K with its sign), or 120 K (23%; +40 K) if their carbon can become graphite, against 85 K for guessing their median. Many of the published ones are only upper bounds, and one is disputed. On the old cases, which are no test of the changes, it grew the metal in 19 of the 24 that did (RPBE in 4, and rev-vdW-DF2 in 2 if every adsorbate crowds every other), and wrongly in 3 of the 11 that didn't. It was off by 78 K (16%; +58 K) in 18 lowest reported temperatures of growth, against 47 K for guessing, and by 267 K (50%; +255 K) in 8 of decomposition, or 126 K (24%; +37 K) with graphite, against 86 K. Temperatures outside 50 to 650 °C count as those ends, and without graphite 9 of the 15 precursors didn't decompose below 650 °C. Most of the processes that grew the metal burn the ligands of Ru, Rh or Ir, and none confirms the model's growth from a chloride, or of a silicide or an aluminide. The model also missed our pass mark on published processes for Co, Cu, Ni, Pt, W and four nitrides, with no silicide or aluminide among them. They were listed beforehand, but the model was then changed after runs on closely related cycles, and a few weren't calculated. In rev-vdW-DF2 it grew the metal in 13 of 15 that did (7 if every adsorbate crowds every other, and 4 in RPBE), though two of those were only a Cu precursor's own decomposition. The count stayed at 13 until more of nitrogen's steps were added, which made it 14, but that came after these results had been seen, so the gain is no test. It grew the metal in just 2 of 12 more that had been set aside as poorer tests. It grew a conducting nitride in 2 of 10 that did, and only from 450 °C. Of 28 that gave an oxide, another nitride or nothing, it wrongly grew the conductor in 11 (4 with that crowding), and nothing in 14. With O₂ or O₃ as the only co-reactant, all 12 processes of Co, Cu, Ni and W really gave oxides, but it gave the metal in 7. It was off by a mean 122 K (23% of the absolute temperature; +89 K with its sign) in 11 lowest reported temperatures of growth, most of all on the nitrides, against 79 K for guessing their median. In 11 temperatures of decomposition, many only bounds and none on Cu or Ni, it was off by 264 K (51%; +264 K), or 135 K (26%; +84 K) with graphite, against 66 K. Those figures count as 650 °C the 2 that didn't grow below that, and the 7 that didn't decompose (1 with graphite)."], "members": [{"member": "C49-TiSi₂(021)", "note": "No temperature can be given in RPBE. With shared crowding, 498 K. The precursor's carbon has no sink in the model's main runs, so any that stays shuts the face, and limits the growth by assumption. A lack of deposition by the precursor alone, or a window's upper end, is therefore no sign that it's stable. In the other limit, if its carbon can also become graphite with no barrier, which may be too easy, the precursor alone first goes on depositing at 200 °C in rev-vdW-DF2. Only bare C atoms and chains become graphite, so any other fragments can jam the face, and delay that by over 100 K. In optB88-vdW the equations couldn't be integrated at some temperatures up to 400 °C, which count as giving no growth. Near or below the simulated amounts of CHC*, DFT's layers rebuild the face or react, so their saturation is unsure, and a real face may go on reacting.", "rev-vdW-DF2": 473.0, "r²SCAN+rVV10": 523.0, "optB88-vdW": 473.0}, {"member": "C54-TiSi₂(111)", "note": "No temperature can be given in RPBE. The precursor's carbon has no sink in the model's main runs, so any that stays shuts the face, and limits the growth by assumption. A lack of deposition by the precursor alone, or a window's upper end, is therefore no sign that it's stable. In the other limit, if its carbon can also become graphite with no barrier, which may be too easy, the precursor alone first goes on depositing at 200 °C in rev-vdW-DF2. Only bare C atoms and chains become graphite, so any other fragments can jam the face, and delay that by over 100 K. Near or below the simulated amounts of C*, DFT's layers rebuild the face or react, so their saturation is unsure, and a real face may go on reacting.", "rev-vdW-DF2": 473.0, "r²SCAN+rVV10": 523.0, "optB88-vdW": 473.0}, {"member": "C54-TiSi₂(131)", "note": "With shared crowding, 498 K. Any metal from the precursor by itself grows at this compound face's rates, though it would soon cover the face, so such growth may be false. The precursor's carbon has no sink in the model's main runs, so any that stays shuts the face, and limits the growth by assumption. A lack of deposition by the precursor alone, or a window's upper end, is therefore no sign that it's stable. In the other limit, if its carbon can also become graphite with no barrier, which may be too easy, the precursor alone first goes on depositing at 275 °C in rev-vdW-DF2. Only bare C atoms and chains become graphite, so any other fragments can jam the face, and delay that by over 100 K. TiCl3 leaves as fast as its vapour pressure in the model allows at 200 to 225 °C in r²SCAN+rVV10; 225 to 250 °C in optB88-vdW. That rate is an upper bound, and the pressure can be several powers of ten off, so any etching, onset or end of growth there is unsure.", "rev-vdW-DF2": 548.0, "r²SCAN+rVV10": 548.0, "optB88-vdW": 548.0, "RPBE": 598.0}, {"member": "Ti₅Si₃(0001)", "note": "With shared crowding, 548 K. Any metal from the precursor by itself grows at this compound face's rates, though it would soon cover the face, so such growth may be false. The precursor's carbon has no sink in the model's main runs, so any that stays shuts the face, and limits the growth by assumption. A lack of deposition by the precursor alone, or a window's upper end, is therefore no sign that it's stable. In the other limit, if its carbon can also become graphite with no barrier, which may be too easy, the precursor alone first goes on depositing at 425 °C in rev-vdW-DF2. Only bare C atoms and chains become graphite, so any other fragments can jam the face, and delay that by over 100 K. TiCl3 leaves as fast as its vapour pressure in the model allows at 200 °C in r²SCAN+rVV10. That rate is an upper bound, and the pressure can be several powers of ten off, so any etching, onset or end of growth there is unsure. Near or below the simulated amounts of C*, DFT's layers rebuild the face or react, so their saturation is unsure, and a real face may go on reacting.", "rev-vdW-DF2": 698.0, "r²SCAN+rVV10": 723.0, "optB88-vdW": 648.0, "RPBE": 598.0}], "agreement": {"margin": 25.0, "all methods but RPBE": {"on_each_member's_sign": {"agree": 4, "disagree": 0}, "on_each_pair's_order": {"agree": 3, "disagree": 0, "too_close_to_tell": 3}}, "all methods": {"on_each_member's_sign": {"agree": 4, "disagree": 0}, "on_each_pair's_order": {"agree": 2, "disagree": 0, "too_close_to_tell": 4}}, "r²SCAN+rVV10 against rev-vdW-DF2": {"on_each_member's_sign": {"agree": 4, "disagree": 0}, "on_each_pair's_order": {"agree": 3, "disagree": 0, "too_close_to_tell": 3}, "mean_difference": 31.2, "mean_absolute_difference_as_percent_of_the_mean_size": 5.7, "mean_absolute_difference_in_changes_between_members_as_percent_of_their_mean_size": 23.3}, "optB88-vdW against rev-vdW-DF2": {"on_each_member's_sign": {"agree": 4, "disagree": 0}, "on_each_pair's_order": {"agree": 5, "disagree": 0, "too_close_to_tell": 1}, "mean_difference": -12.5, "mean_absolute_difference_as_percent_of_the_mean_size": 2.3, "mean_absolute_difference_in_changes_between_members_as_percent_of_their_mean_size": 20.0}, "RPBE against rev-vdW-DF2": {"on_each_member's_sign": {"agree": 2, "disagree": 0}, "on_each_pair's_order": {"agree": 0, "disagree": 0, "too_close_to_tell": 1}, "mean_difference": -25.0, "mean_absolute_difference_as_percent_of_the_mean_size": 12.0, "mean_absolute_difference_in_changes_between_members_as_percent_of_their_mean_size": 100.0}}}, {"quantity": "the width of the film's window of self-limited growth up to 400 °C, in K (25 for each temperature in it)", "methods_and_checks": ["Our own mean-field simulations of thermal ALD on one face of the film, every 25 °C from 50 to 650 °C, with rate constants from plane-wave DFT: rev-vdW-DF2's structures and vibrations, and each functional's single points. Doses are 10 Pa of the precursor for 2 s and 100 Pa of each co-reactant for 10 s. optB88-vdW is close kin to rev-vdW-DF2, and RPBE has no dispersion, which can give a molecule a false barrier to landing. The model has only the film's own surface and buries free carbon only where a quantity says so, so it can miss the decomposition that ends a real window. It assumes that by-products never return, so that an uphill cycle can run, that a dose of Si or B limits itself, and that just one layer of a compound film can react in a cycle, and mixes freely. It also assumes that H and a co-reactant's own species don't crowd the precursor's, though in DFT's layers they do. Many windows rest on that, so a note gives rev-vdW-DF2's value with shared crowding where it differs. Each cycle has its own list of steps, whose choice can change a carbon-bearing precursor's growth hundreds of times, and decide whether there is any. A full layer can jam, since a step's products need their whole size in it, which can give a false lack of growth. Growth can be very sensitive to those sizes: making one residue 7% smaller cut one cycle's a hundredfold, and giving fragments that differ only in H their own sizes, in place of one, moved some onsets by over 200 K, in several functionals alike. Growth counts as the film's where it's near its composition, the precursor doesn't go on depositing with its residues, and no one foreign solid stays favoured, with over one atom a nm² of its foreign elements on the face, through all the doses (in unlimited growth, the precursor's) of the last cycle, or of most of the last ones where they swing. One usually is after some dose, so a real film may be impure. Growth doesn't count as self-limited where a longer dose of the precursor, or of a co-reactant with Al or Zn, was found to raise the deposit steeply, to several layers. All four functionals put every checked deposition from a halide, a carbonyl or RuO4 too far uphill, by about half of its enthalpy's mean size, so a lack of growth, or etching, may be false even where they agree. This model missed our pass mark against published processes (70% of each outcome right, and temperatures within 50 K, better than guessing their median and 75% in order). So did an earlier version, whose cases guided its changes. It ran at its own doses, on flat faces, and is fitted to no case, but wasn't built blind to any. Growth counted, self-limited or not, at any temperature that the paper tried, unless one foreign solid stayed favoured. The figures are rev-vdW-DF2's. Its new cases are too few for a pass. Of 6 processes that grew the metal, it grew it in 3, but all of those are just old cases with one more dose. In 6 that grew an oxide or a nitride, it grew no metal, but nothing else either. For 7 precursors, its temperatures of decomposition were a mean 219 K from the published ones (42% of the absolute temperature; +162 K with its sign), or 120 K (23%; +40 K) if their carbon can become graphite, against 85 K for guessing their median. Many of the published ones are only upper bounds, and one is disputed. On the old cases, which are no test of the changes, it grew the metal in 19 of the 24 that did (RPBE in 4, and rev-vdW-DF2 in 2 if every adsorbate crowds every other), and wrongly in 3 of the 11 that didn't. It was off by 78 K (16%; +58 K) in 18 lowest reported temperatures of growth, against 47 K for guessing, and by 267 K (50%; +255 K) in 8 of decomposition, or 126 K (24%; +37 K) with graphite, against 86 K. Temperatures outside 50 to 650 °C count as those ends, and without graphite 9 of the 15 precursors didn't decompose below 650 °C. Most of the processes that grew the metal burn the ligands of Ru, Rh or Ir, and none confirms the model's growth from a chloride, or of a silicide or an aluminide. The model also missed our pass mark on published processes for Co, Cu, Ni, Pt, W and four nitrides, with no silicide or aluminide among them. They were listed beforehand, but the model was then changed after runs on closely related cycles, and a few weren't calculated. In rev-vdW-DF2 it grew the metal in 13 of 15 that did (7 if every adsorbate crowds every other, and 4 in RPBE), though two of those were only a Cu precursor's own decomposition. The count stayed at 13 until more of nitrogen's steps were added, which made it 14, but that came after these results had been seen, so the gain is no test. It grew the metal in just 2 of 12 more that had been set aside as poorer tests. It grew a conducting nitride in 2 of 10 that did, and only from 450 °C. Of 28 that gave an oxide, another nitride or nothing, it wrongly grew the conductor in 11 (4 with that crowding), and nothing in 14. With O₂ or O₃ as the only co-reactant, all 12 processes of Co, Cu, Ni and W really gave oxides, but it gave the metal in 7. It was off by a mean 122 K (23% of the absolute temperature; +89 K with its sign) in 11 lowest reported temperatures of growth, most of all on the nitrides, against 79 K for guessing their median. In 11 temperatures of decomposition, many only bounds and none on Cu or Ni, it was off by 264 K (51%; +264 K), or 135 K (26%; +84 K) with graphite, against 66 K. Those figures count as 650 °C the 2 that didn't grow below that, and the 7 that didn't decompose (1 with graphite)."], "members": [{"member": "C49-TiSi₂(021)", "note": "The precursor's carbon has no sink in the model's main runs, so any that stays shuts the face, and limits the growth by assumption. A lack of deposition by the precursor alone, or a window's upper end, is therefore no sign that it's stable. In the other limit, if its carbon can also become graphite with no barrier, which may be too easy, the precursor alone first goes on depositing at 200 °C in rev-vdW-DF2. Only bare C atoms and chains become graphite, so any other fragments can jam the face, and delay that by over 100 K. In optB88-vdW the equations couldn't be integrated at some temperatures up to 400 °C, which count as giving no growth. Near or below the simulated amounts of CHC*, DFT's layers rebuild the face or react, so their saturation is unsure, and a real face may go on reacting.", "rev-vdW-DF2": 0.0, "r²SCAN+rVV10": 0.0, "optB88-vdW": 0.0, "RPBE": 0.0}, {"member": "C54-TiSi₂(111)", "note": "The precursor's carbon has no sink in the model's main runs, so any that stays shuts the face, and limits the growth by assumption. A lack of deposition by the precursor alone, or a window's upper end, is therefore no sign that it's stable. In the other limit, if its carbon can also become graphite with no barrier, which may be too easy, the precursor alone first goes on depositing at 200 °C in rev-vdW-DF2. Only bare C atoms and chains become graphite, so any other fragments can jam the face, and delay that by over 100 K. Near or below the simulated amounts of C* and Si*, DFT's layers rebuild the face or react, so their saturation is unsure, and a real face may go on reacting.", "rev-vdW-DF2": 0.0, "r²SCAN+rVV10": 0.0, "optB88-vdW": 0.0, "RPBE": 0.0}, {"member": "C54-TiSi₂(131)", "note": "Any metal from the precursor by itself grows at this compound face's rates, though it would soon cover the face, so such growth may be false. The precursor's carbon has no sink in the model's main runs, so any that stays shuts the face, and limits the growth by assumption. A lack of deposition by the precursor alone, or a window's upper end, is therefore no sign that it's stable. In the other limit, if its carbon can also become graphite with no barrier, which may be too easy, the precursor alone first goes on depositing at 275 °C in rev-vdW-DF2. Only bare C atoms and chains become graphite, so any other fragments can jam the face, and delay that by over 100 K. TiCl3 leaves as fast as its vapour pressure in the model allows at 175 °C in rev-vdW-DF2; 200 to 225 °C in r²SCAN+rVV10; 225 to 250 °C in optB88-vdW. That rate is an upper bound, and the pressure can be several powers of ten off, so any etching, onset or end of growth there is unsure. Near or below the simulated amounts of Si*, DFT's layers rebuild the face or react, so their saturation is unsure, and a real face may go on reacting.", "rev-vdW-DF2": 0.0, "r²SCAN+rVV10": 0.0, "optB88-vdW": 0.0, "RPBE": 0.0}, {"member": "Ti₅Si₃(0001)", "note": "Any metal from the precursor by itself grows at this compound face's rates, though it would soon cover the face, so such growth may be false. The precursor's carbon has no sink in the model's main runs, so any that stays shuts the face, and limits the growth by assumption. A lack of deposition by the precursor alone, or a window's upper end, is therefore no sign that it's stable. In the other limit, if its carbon can also become graphite with no barrier, which may be too easy, the precursor alone first goes on depositing at 425 °C in rev-vdW-DF2. Only bare C atoms and chains become graphite, so any other fragments can jam the face, and delay that by over 100 K. TiCl3 leaves as fast as its vapour pressure in the model allows at 200 °C in r²SCAN+rVV10. That rate is an upper bound, and the pressure can be several powers of ten off, so any etching, onset or end of growth there is unsure. Near or below the simulated amounts of C*, DFT's layers rebuild the face or react, so their saturation is unsure, and a real face may go on reacting.", "rev-vdW-DF2": 0.0, "r²SCAN+rVV10": 0.0, "optB88-vdW": 0.0, "RPBE": 0.0}], "agreement": {"margin": 25.0, "all methods but RPBE": {"on_each_member's_sign": {"agree": 0, "disagree": 0, "too_close_to_tell": 4}, "on_each_pair's_order": {"agree": 0, "disagree": 0, "too_close_to_tell": 6}}, "all methods": {"on_each_member's_sign": {"agree": 0, "disagree": 0, "too_close_to_tell": 4}, "on_each_pair's_order": {"agree": 0, "disagree": 0, "too_close_to_tell": 6}}, "r²SCAN+rVV10 against rev-vdW-DF2": {"on_each_member's_sign": {"agree": 0, "disagree": 0, "too_close_to_tell": 4}, "on_each_pair's_order": {"agree": 0, "disagree": 0, "too_close_to_tell": 6}, "mean_difference": 0.0, "mean_absolute_difference_as_percent_of_the_mean_size": null, "mean_absolute_difference_in_changes_between_members_as_percent_of_their_mean_size": null}, "optB88-vdW against rev-vdW-DF2": {"on_each_member's_sign": {"agree": 0, "disagree": 0, "too_close_to_tell": 4}, "on_each_pair's_order": {"agree": 0, "disagree": 0, "too_close_to_tell": 6}, "mean_difference": 0.0, "mean_absolute_difference_as_percent_of_the_mean_size": null, "mean_absolute_difference_in_changes_between_members_as_percent_of_their_mean_size": null}, "RPBE against rev-vdW-DF2": {"on_each_member's_sign": {"agree": 0, "disagree": 0, "too_close_to_tell": 4}, "on_each_pair's_order": {"agree": 0, "disagree": 0, "too_close_to_tell": 6}, "mean_difference": 0.0, "mean_absolute_difference_as_percent_of_the_mean_size": null, "mean_absolute_difference_in_changes_between_members_as_percent_of_their_mean_size": null}}}]}